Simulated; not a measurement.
{"series": "Local modes of Al on a site of Zn paired with another defect, in zinc-blende ZnTe", "what_changes": "the partner, with the pair's charge", "about": "These values are gathered from the members' own records, and the series may have further members that aren't given here. A pair of members is compared in the methods that have both. The methods disagree on it if two put it in opposite orders, each by more than any stated margin, and it's otherwise too close to tell if one is within that margin. Signs are counted likewise. A percentage is null where the mean size is within the margin. Agreement between methods doesn't show that they're right.", "quantities": [{"quantity": "the harmonic wavenumber of the highest local vibrational mode of the defect's light atoms and their neighbours, in cm⁻¹", "methods_and_checks": ["Plane-wave PAW DFT in VASP, by finite displacements, in cells of 64 to 224 sites. Each method relaxes the defect itself, on one fixed lattice. A mode counts as local only outside the host's phonon bands, so a defect with none may still vibrate faster than one whose mode lies in a gap between them. Another method's value is for the mode that is highest in r²SCAN, though it may not be that method's own highest. It's r²SCAN's value times their ratio, which may be from a smaller cell or fewer k-points. A small v is a vacancy. For modes of heavier atoms, r²SCAN passed a check against 45 measured lines in semiconductors, with none in an oxide. It found no mode for one. Its harmonic values of the rest were 2.0% off on average and 9% at worst, and its changes between defects in one host were 8% off, with the right sign in 269 of the 270 that were over 3%. HSE06 was about 2% off, and PBEsol and RPBE 3 to 4% too low."], "members": [{"member": "Al_Zn–v_Te(+1)", "note": "In r²SCAN it lies 38% above the host's phonon bands. The light atom with the largest share is Al (82%), which is nearest to Zn at 2.60 Å and Te at 2.70 Å. Its form may be metastable in r²SCAN.", "r²SCAN": 280.0, "HSE06": 279.0, "PBEsol": 268.0, "RPBE": 266.0}, {"member": "Al_Zn–v_Zn(-1)", "note": "In r²SCAN it lies 60% above the host's phonon bands. The light atom with the largest share is Al (88%), which is nearest to Te at 2.60 Å and Te at 2.66 Å.", "r²SCAN": 326.0, "HSE06": 334.0, "PBEsol": 314.0, "RPBE": 327.0}, {"member": "Al_Zn–Al_Zn(0)", "note": "In r²SCAN it lies 91% above the host's phonon bands. The light atom with the largest share is Al (58%), which is nearest to Al at 2.55 Å and Te at 2.66 Å.", "r²SCAN": 389.0, "HSE06": 393.0}, {"member": "Al_Zn–P_Te(0)", "note": "In r²SCAN it lies 104% above the host's phonon bands. The light atom with the largest share is Al (52%), which is nearest to P at 2.35 Å and Te at 2.69 Å.", "r²SCAN": 414.0, "HSE06": 425.0, "PBEsol": 401.0, "RPBE": 420.0}], "agreement": {"margin": 10.0, "all methods": {"on_each_member's_sign": {"agree": 4, "disagree": 0}, "on_each_pair's_order": {"agree": 6, "disagree": 0}}, "HSE06 against r²SCAN": {"on_each_member's_sign": {"agree": 4, "disagree": 0}, "on_each_pair's_order": {"agree": 6, "disagree": 0}, "mean_difference": 5.5, "mean_absolute_difference_as_percent_of_the_mean_size": 1.7, "mean_absolute_difference_in_changes_between_members_as_percent_of_their_mean_size": 8.6}, "PBEsol against r²SCAN": {"on_each_member's_sign": {"agree": 3, "disagree": 0}, "on_each_pair's_order": {"agree": 3, "disagree": 0}, "mean_difference": -12.3, "mean_absolute_difference_as_percent_of_the_mean_size": 3.6, "mean_absolute_difference_in_changes_between_members_as_percent_of_their_mean_size": 0.7}, "RPBE against r²SCAN": {"on_each_member's_sign": {"agree": 3, "disagree": 0}, "on_each_pair's_order": {"agree": 3, "disagree": 0}, "mean_difference": -2.33, "mean_absolute_difference_as_percent_of_the_mean_size": 2.1, "mean_absolute_difference_in_changes_between_members_as_percent_of_their_mean_size": 14.9}}}]}